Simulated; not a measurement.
{"series": "Adsorption of the compounds MCl4 on a free monolayer of h-BN", "what_changes": "the central atom M", "about": "These values are gathered from the members' own records, and the series may have further members that aren't given here. A pair of members is compared in the methods that have both. The methods disagree on it if two put it in opposite orders, each by more than any stated margin, and it's otherwise too close to tell if one is within that margin. Signs are counted likewise. A percentage is null where the mean size is within the margin. Agreement between methods doesn't show that they're right.", "quantities": [{"quantity": "adsorption energy, in eV", "methods_and_checks": ["Plane-wave PAW DFT, with one adsorbate in a periodic slab's cell. A learned potential proposed the poses, r²SCAN+rVV10 relaxed the best, and the other functionals took its lowest structure, which they relaxed again on metals and left as it was elsewhere, so another form may be lower in them. Each value is for the lowest structure found in which the adsorbate stays whole, counted from the clean slab and the free adsorbate, and is negative for binding. A member that reacted in every start, or in effect in its lowest structure, is missing. Reactions weren't searched for and no barrier was calculated, so a member with no remark on a lower product may be only metastable too. Members can also differ in their cell, as each one's coverage shows, and unlike surfaces in their slab's thickness and in how fully they're ended."], "members": [{"member": "SiCl4", "note": "0.7 per nm²; no bond to the surface; its class is unchecked against measurements", "r²SCAN+rVV10": -0.36, "rev-vdW-DF2": -0.35, "RPBE-D3": -0.34, "HSE06-D3": -0.44, "ωB97M-V": -0.43}, {"member": "TiCl4", "note": "0.7 per nm²; no bond to the surface; its class is unchecked against measurements", "r²SCAN+rVV10": -0.39, "rev-vdW-DF2": -0.36, "RPBE-D3": -0.38, "HSE06-D3": -0.49, "ωB97M-V": -0.45}, {"member": "ZrCl4", "note": "0.7 per nm²; no bond to the surface; its class is unchecked against measurements", "r²SCAN+rVV10": -0.41, "rev-vdW-DF2": -0.38, "RPBE-D3": -0.4, "HSE06-D3": -0.53, "ωB97M-V": -0.49}, {"member": "HfCl4", "note": "0.7 per nm²; no bond to the surface; its class is unchecked against measurements", "r²SCAN+rVV10": -0.41, "rev-vdW-DF2": -0.38, "RPBE-D3": -0.39, "HSE06-D3": -0.52, "ωB97M-V": -0.48}], "agreement": {"margin": 0.05, "all methods": {"on_each_member's_sign": {"agree": 4, "disagree": 0}, "on_each_pair's_order": {"agree": 0, "disagree": 0, "too_close_to_tell": 6}}, "rev-vdW-DF2 against r²SCAN+rVV10": {"on_each_member's_sign": {"agree": 4, "disagree": 0}, "on_each_pair's_order": {"agree": 0, "disagree": 0, "too_close_to_tell": 6}, "mean_difference": 0.025, "mean_absolute_difference_as_percent_of_the_mean_size": 6.4, "mean_absolute_difference_in_changes_between_members_as_percent_of_their_mean_size": null}, "RPBE-D3 against r²SCAN+rVV10": {"on_each_member's_sign": {"agree": 4, "disagree": 0}, "on_each_pair's_order": {"agree": 0, "disagree": 0, "too_close_to_tell": 6}, "mean_difference": 0.015, "mean_absolute_difference_as_percent_of_the_mean_size": 3.8, "mean_absolute_difference_in_changes_between_members_as_percent_of_their_mean_size": null}, "HSE06-D3 against r²SCAN+rVV10": {"on_each_member's_sign": {"agree": 4, "disagree": 0}, "on_each_pair's_order": {"agree": 0, "disagree": 0, "too_close_to_tell": 6}, "mean_difference": -0.103, "mean_absolute_difference_as_percent_of_the_mean_size": 26.1, "mean_absolute_difference_in_changes_between_members_as_percent_of_their_mean_size": null}, "ωB97M-V against r²SCAN+rVV10": {"on_each_member's_sign": {"agree": 4, "disagree": 0}, "on_each_pair's_order": {"agree": 0, "disagree": 0, "too_close_to_tell": 6}, "mean_difference": -0.07, "mean_absolute_difference_as_percent_of_the_mean_size": 17.8, "mean_absolute_difference_in_changes_between_members_as_percent_of_their_mean_size": null}}}]}